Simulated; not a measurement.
{"material": "amorphous Si₅₁Ta₃₂Al₁₇ oxynitride with 35% N", "family": "silicate, aluminate and oxynitride glasses", "design": {"Al": 17, "Mg": 0, "Sr": 0, "La": 0, "Y": 0, "Sc": 0, "Ta": 32, "Ti": 0, "nitrogen": 35}, "nominal_atomic_percent": {"Si": 18.44, "Ta": 11.57, "Al": 6.15, "O": 41.5, "N": 22.35}, "method": "One small cell of this glass, which a learned potential quenched from the melt. r²SCAN in the DFT code relaxed the atoms without spin, in a cell whose volume the potential had set, and HSE06 was run on the result. A gap lies between a cell's highest filled and lowest empty levels at Γ, so tail and defect states count. The formation energy is from the elements' crystals and O₂ and N₂ molecules, with no correction. The quench is many orders of magnitude faster than any real melt's, and the glass has no hydrogen or pores, so a deposited film may be denser or lighter. This composition may crystallise, unmix or lose nitrogen when it is really melted.", "check_against_measurements": "None of these values has been checked against measurements.", "atoms_in_the_cell": {"Al": 4, "N": 18, "O": 34, "Si": 15, "Ta": 10}, "shows_crystalline_order": false, "formation_energy_ev_per_atom": -2.21, "r2scan_gap_ev": 2.281, "hse06_gap_ev": 3.118, "relaxation": {"converged": true, "steps": 9, "energy_change_ev": -0.299, "largest_force_left_ev_per_angstrom": 0.025}, "structure_from_the_learned_potential": {"cubic_cell_side_angstrom": 10.363, "positions_angstrom": {"Al": [[6.165, 5.085, 6.875], [1.506, 1.718, 9.832], [2.417, 7.751, 4.315], [6.298, 1.418, 9.922]], "N": [[2.151, 8.384, 8.123], [7.586, 0.738, 8.566], [6.28, 0.438, 2.842], [0.953, 1.923, 4.722], [2.398, 0.681, 0.89], [3.9, 7.269, 5.273], [4.926, 2.176, 0.925], [9.744, 7.221, 8.221], [7.772, 5.747, 7.596], [0.218, 4.442, 6.713], [2.321, 3.17, 0.217], [7.343, 4.112, 2.734], [1.132, 6.509, 4.706], [7.579, 2.051, 0.702], [7.107, 8.224, 9.005], [6.101, 5.513, 5.003], [10.065, 1.629, 9.704], [7.609, 8.584, 6.582]], "O": [[4.396, 6.179, 2.881], [2.402, 0.842, 8.573], [9.444, 6.106, 2.516], [3.297, 8.558, 0.285], [8.167, 9.349, 3.976], [2.408, 4.151, 4.98], [5.56, 3.403, 6.828], [9.547, 1.698, 6.926], [4.601, 8.931, 7.647], [3.188, 5.778, 9.955], [5.302, 6.901, 0.574], [2.253, 9.491, 4.69], [1.954, 5.553, 1.601], [2.488, 8.044, 2.531], [5.838, 0.767, 6.297], [5.933, 8.07, 3.721], [5.194, 0.19, 9.283], [10.084, 9.831, 8.171], [9.557, 3.723, 1.222], [7.962, 3.501, 5.388], [0.377, 9.906, 2.674], [2.991, 2.486, 2.894], [5.029, 6.117, 7.734], [0.584, 8.674, 10.302], [8.905, 6.934, 4.884], [3.658, 1.938, 5.412], [8.642, 3.715, 9.11], [2.333, 5.774, 7.085], [7.996, 5.743, 0.526], [10.01, 9.31, 5.607], [7.365, 8.643, 1.623], [10.035, 4.405, 4.19], [5.821, 2.81, 4.309], [0.604, 5.092, 9.621]], "Si": [[8.054, 7.414, 7.804], [2.541, 2.638, 4.449], [1.522, 5.24, 5.807], [8.98, 2.742, 0.036], [6.828, 9.264, 3.06], [10.002, 6.038, 4.047], [5.16, 6.718, 4.247], [0.484, 8.468, 8.623], [5.226, 2.208, 5.797], [6.856, 4.162, 4.342], [9.297, 0.874, 8.357], [3.256, 2.208, 1.283], [8.629, 8.49, 5.241], [1.953, 4.802, 0.121], [8.584, 4.882, 1.831]], "Ta": [[3.482, 6.722, 1.283], [6.454, 9.843, 7.651], [7.036, 7.365, 0.316], [3.625, 7.164, 7.17], [1.636, 9.368, 1.325], [0.69, 10.358, 4.473], [9.806, 3.06, 5.618], [3.395, 9.701, 9.013], [6.348, 2.171, 2.221], [9.585, 5.162, 8.265]]}}, "structure_relaxed_by_dft": {"cubic_cell_side_angstrom": 10.363, "positions_angstrom": {"Al": [[6.2, 5.074, 6.855], [1.477, 1.722, 9.813], [2.44, 7.725, 4.334], [6.283, 1.361, 9.964]], "N": [[2.126, 8.392, 8.16], [7.553, 0.746, 8.58], [6.155, 0.411, 2.803], [0.968, 1.906, 4.763], [2.429, 0.649, 0.811], [3.946, 7.263, 5.282], [4.911, 2.207, 0.883], [9.72, 7.233, 8.278], [7.796, 5.745, 7.552], [0.207, 4.447, 6.722], [2.273, 3.151, 0.252], [7.37, 4.122, 2.701], [1.131, 6.51, 4.715], [7.577, 2.023, 0.729], [7.073, 8.206, 8.998], [6.145, 5.496, 4.994], [10.04, 1.628, 9.703], [7.604, 8.584, 6.584]], "O": [[4.344, 6.094, 2.919], [2.364, 0.856, 8.53], [9.484, 6.117, 2.489], [3.212, 8.518, 0.315], [8.107, 9.384, 3.981], [2.413, 4.156, 4.979], [5.577, 3.391, 6.817], [9.505, 1.721, 6.949], [4.531, 8.963, 7.644], [3.307, 5.694, 10.023], [5.311, 6.971, 0.633], [2.309, 9.466, 4.806], [1.926, 5.602, 1.58], [2.484, 8.048, 2.571], [5.851, 0.768, 6.279], [5.941, 8.009, 3.626], [5.183, 0.149, 9.296], [10.068, 9.841, 8.152], [9.575, 3.745, 1.196], [7.964, 3.462, 5.369], [0.467, 9.942, 2.76], [2.983, 2.46, 2.891], [5.051, 6.14, 7.688], [0.553, 8.754, 10.329], [8.892, 6.947, 4.828], [3.683, 1.951, 5.398], [8.645, 3.729, 9.126], [2.35, 5.789, 7.082], [8.007, 5.779, 0.517], [9.994, 9.269, 5.572], [7.414, 8.714, 1.581], [10.029, 4.416, 4.209], [5.841, 2.799, 4.27], [0.7, 5.117, 9.55]], "Si": [[8.042, 7.411, 7.808], [2.54, 2.633, 4.457], [1.53, 5.239, 5.817], [8.962, 2.739, 0.057], [6.8, 9.272, 3.02], [10.008, 6.043, 4.025], [5.19, 6.676, 4.231], [0.459, 8.483, 8.642], [5.251, 2.211, 5.77], [6.888, 4.154, 4.298], [9.269, 0.878, 8.364], [3.256, 2.193, 1.275], [8.592, 8.488, 5.218], [1.981, 4.803, 0.126], [8.6, 4.902, 1.811]], "Ta": [[3.501, 6.719, 1.314], [6.433, 9.853, 7.643], [7.043, 7.397, 0.33], [3.649, 7.163, 7.17], [1.651, 9.376, 1.332], [0.756, 10.337, 4.562], [9.802, 3.071, 5.612], [3.325, 9.724, 9.029], [6.32, 2.163, 2.217], [9.582, 5.168, 8.301]]}}, "run_times": ["a learned potential's quench at 7 K/ps in LAMMPS, 4 melts to a run, 4 runs (398 to 401 atoms): 3,700 to 4,011 s each on 4 vCPUs (AMD EPYC).", "a learned potential's quench of 6 small cells in LAMMPS (80 atoms): 233 s on 4 vCPUs (AMD EPYC).", "r²SCAN relaxation, 6 runs (80 to 81 atoms): 20 to 83 s each on 16 vCPUs (AMD EPYC, Intel Xeon).", "r²SCAN single point, 6 runs (80 to 81 atoms): 5 to 9 s each on 16 vCPUs (AMD EPYC, Intel Xeon).", "HSE06 single point, 6 runs (80 to 81 atoms): 16 to 49 s each on 16 vCPUs (AMD EPYC, Intel Xeon)."]}